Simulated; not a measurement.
{"title": "F dissolved in TaC, between its sites and at its vacancies", "series": ["F in conducting carbides, at vacancies", "F in conducting carbides, between the sites", "Light impurities in TaC, at C vacancies", "Light impurities in TaC, at Ta vacancies", "Light impurities in TaC, between the sites"], "method": "Plane-wave PAW DFT in VASP 6.6.1, in a neutral periodic cell of the ideal crystal, of fixed size, with no spin–orbit coupling. The supercells have no spin, though PBEsol tested the guest's main structures for a moment. The learned potentials PET-OMat-S 1.0 and PET-MAD-S 1.6 proposed structures and shaped the optimiser's steps, and give none of the values. r²SCAN relaxed them with quicker settings: a coarse 2×2×2 k-mesh, a smearing of 0.2 eV, a cutoff of 400 eV, and softer PAW datasets, some with fewer semicore shells. Those also gave the guest's force constants, by central differences with the host held still. Its final energies are single points at 500 eV, with the recommended or harder datasets, on a 5×5×5 mesh in the coarse mesh's density (Harris's energy), extrapolated from a smearing of 0.1 eV to none. For those each structure was given any symmetry that it had within 0.1 Å, and stretched to those datasets' lattice, which was relaxed at 800 eV. r²SCAN+rVV10, PBEsol and RPBE gave single points at those structures on the coarse mesh, stretched to each one's own lattice (for r²SCAN+rVV10 only to first order, by the pressure), and take r²SCAN's correction for the mesh and its force constants. Each relaxed its own gases and elements.", "search": "Each potential relaxed the guest from starts all over the crystal and within 2.8 Å of each vacancy, and shook the lowest forms. Forms with a neighbour of another element in the vacancy, and the guest at that neighbour's site, were also sought. r²SCAN screened the unlike low ones by single points, and relaxed the likeliest. A lower form can be missed, and the guest meets no other defect or guest. Twenty random cases were searched again, harder and from another seed but with the same potentials. They gave no lower interstitial, and one trap that was 0.04 eV lower. ", "definitions": "A solution energy is that of putting one guest atom in the crystal, in the lowest form found, and is positive where that costs energy. It's static unless it has the zero-point energies, of the guest and the gas alone. At a vacancy the guest may take the empty site or lie beside it, and the removed atom joins its own pure element (diamond; body-centred cubic Ta), so those energies are lower in a crystal that is poor in that element, and the sites are not for one equilibrium. A binding energy is that gained when an interstitial guest meets a vacancy that is already there. A solubility is the guests per host atom in equilibrium with 1 bar of each named gas, for an ideal gas and guests that don't meet. Above about −2 it only says how far the guest's activity must fall for the solution to be dilute, and any compound that the guest forms with the host would cap it. Values at a temperature count the guest's own harmonic vibrations and its equivalent places, but not the host's vibrations, expansion, melting or changes of phase, which can be worth a decade or two. A relaxation volume is the defect's swelling of the crystal at a fixed shape: the rise in the cell's pressure times its volume, over the bulk modulus for an even scaling of the perfect crystal. A free crystal's can differ much where the crystal is anisotropic or its atoms shift under pressure, and a small one even in sign. The strain energy is roughly what the even swelling would release, and hasn't been taken off.", "known_errors": "We found no sound measurement for this sort of guest and host, so these values are unchecked. In tests, a still finer mesh moved solution and binding energies by up to 0.07 eV (6%) in eight cases, harder datasets at 600 eV by up to 0.04 eV (1%) in six, and a self-consistent density moved five solution energies by up to 0.03 eV (1%). Seventeen metals' vacancies were within 3% of a second program's. The fine mesh's own correction can be 0.6 eV (20 to 60%), so the other methods, which borrow it, aren't wholly independent. The cell's size wasn't tested. Relaxation volumes come from the coarse mesh, and were up to 12% off for five interstitials, and probably about 20% for copper's vacancy, though one doubtful test gave 50%.", "host": {"name": "TaC", "structure": "rock salt", "space_group": "Fm-3m (225)", "r²SCAN lattice constants, Å": [4.467, 4.467, 4.467], "r²SCAN bulk modulus, under a uniform stretch with no relaxation, GPa": 339, "supercell": "128 sites, about 13 Å or more from their images", "formation energy, eV per atom": {"r²SCAN": -0.72, "r²SCAN+rVV10": -0.72, "PBEsol": -0.67, "RPBE": -0.64}, "r²SCAN mean Bader charges, e": {"Ta": 1.94, "C": -1.94}}, "forms": {"as an interstitial": {"solution energy, eV": {"from F₂ gas": {"static": {"r²SCAN": 2.57, "r²SCAN+rVV10": 2.56, "PBEsol": 2.88, "RPBE": 3.06}, "with zero-point energies": {"r²SCAN": 2.59, "r²SCAN+rVV10": 2.59, "PBEsol": 2.9, "RPBE": 3.09}}, "from HF, leaving H₂": {"static": {"r²SCAN": 5.39, "r²SCAN+rVV10": 5.38, "PBEsol": 5.68, "RPBE": 5.76}, "with zero-point energies": {"r²SCAN": 5.33, "r²SCAN+rVV10": 5.32, "PBEsol": 5.62, "RPBE": 5.71}}}, "agreement": "r²SCAN, r²SCAN+rVV10, PBEsol and RPBE put the static solution energy from F₂ gas from 2.56 to 3.06 eV, a spread of 19% of r²SCAN's value.", "log₁₀ of the solubility in this form": {"under F₂": {"100 °C": {"r²SCAN": -38.1, "r²SCAN+rVV10": -38.1, "PBEsol": -42.4, "RPBE": -44.9}, "400 °C": {"r²SCAN": -22.5, "r²SCAN+rVV10": -22.5, "PBEsol": -24.9, "RPBE": -26.3}, "800 °C": {"r²SCAN": -15.2, "r²SCAN+rVV10": -15.2, "PBEsol": -16.7, "RPBE": -17.6}}, "under HF and H₂": {"100 °C": {"r²SCAN": -75.5, "r²SCAN+rVV10": -75.4, "PBEsol": -79.5, "RPBE": -80.6}, "400 °C": {"r²SCAN": -43.4, "r²SCAN+rVV10": -43.4, "PBEsol": -45.6, "RPBE": -46.2}, "800 °C": {"r²SCAN": -28.4, "r²SCAN+rVV10": -28.4, "PBEsol": -29.8, "RPBE": -30.2}}}, "r²SCAN's lowest form": {"form": "The guest is on a site of C, 0.49 Å from its centre. An atom of C (2.4 Å from the guest) lies off the sites, or shares one.", "guest's nearest atoms' distances, Å": {"Ta": [2.21, 2.21, 2.25, 2.62, 2.79, 2.79], "C": [2.44, 2.74, 2.79, 2.79]}, "guest's Bader charge, e": -0.88, "guest's Bader volume, Å³": 9.2, "quanta of the guest's vibrations, meV": [33, 37, 45], "relaxation volume, Å³": 12.7, "strain energy of the fixed cell, eV": 0.12, "atoms around the guest (x y z from it, Å)": "Ta -0.31 0.25 2.17; Ta 2.17 0.25 -0.31; Ta -0.31 -2.21 -0.31; C -1.57 0.99 -1.57; Ta -0.43 2.55 -0.43; C 1.93 0.23 1.93; C 1.93 -1.99 -0.29; C -0.29 -1.99 1.93; Ta -2.78 0.16 -0.14; Ta -0.14 0.16 -2.78; C -0.31 2.44 1.89; C 1.89 2.44 -0.31; C -0.29 -1.98 -2.53; C -2.53 -1.98 -0.29; C 1.98 0.22 -2.55; C -2.55 0.22 1.98; Ta 1.91 -1.96 1.91"}}, "at the C vacancy": {"lone vacancy's formation energy, eV": {"r²SCAN": 0.55, "r²SCAN+rVV10": 0.61, "PBEsol": 0.39, "RPBE": 0.38}, "solution energy, with the making of the vacancy, eV": {"from F₂ gas": {"static": {"r²SCAN": -1.69, "r²SCAN+rVV10": -1.7, "PBEsol": -1.36, "RPBE": -1.08}, "with zero-point energies": {"r²SCAN": -1.69, "r²SCAN+rVV10": -1.7, "PBEsol": -1.36, "RPBE": -1.08}}, "from HF, leaving H₂": {"static": {"r²SCAN": 1.14, "r²SCAN+rVV10": 1.12, "PBEsol": 1.44, "RPBE": 1.61}, "with zero-point energies": {"r²SCAN": 1.05, "r²SCAN+rVV10": 1.04, "PBEsol": 1.36, "RPBE": 1.53}}}, "binding energy, eV": {"static": {"r²SCAN": 4.8, "r²SCAN+rVV10": 4.87, "PBEsol": 4.63, "RPBE": 4.52}, "with zero-point energies": {"r²SCAN": 4.83, "r²SCAN+rVV10": 4.9, "PBEsol": 4.66, "RPBE": 4.55}}, "agreement": "r²SCAN, r²SCAN+rVV10, PBEsol and RPBE put the static binding energy from 4.52 to 4.87 eV, a spread of 7% of r²SCAN's value.", "log₁₀ of the vacancies per host atom that would trap half of the guests": {"100 °C": {"r²SCAN": -64.6, "r²SCAN+rVV10": -65.6, "PBEsol": -62.3, "RPBE": -60.8}, "400 °C": {"r²SCAN": -35.7, "r²SCAN+rVV10": -36.2, "PBEsol": -34.4, "RPBE": -33.6}, "800 °C": {"r²SCAN": -22.3, "r²SCAN+rVV10": -22.6, "PBEsol": -21.4, "RPBE": -20.9}}, "in r²SCAN": {"form": "The guest is on a site of C, 0.0 Å from its centre.", "guest's nearest atoms' distances, Å": {"Ta": [2.45, 2.45, 2.45, 2.45, 2.45, 2.45], "C": [3.14, 3.14, 3.14, 3.14, 3.14, 3.14, 3.14, 3.14, 3.14, 3.14, 3.14, 3.14]}, "guest's Bader charge, e": -0.92, "guest's Bader volume, Å³": 10.0, "quanta of the guest's vibrations, meV": [21, 21, 21], "relaxation volume, Å³": 4.7, "strain energy of the fixed cell, eV": 0.02, "atoms around the guest (x y z from it, Å)": "Ta -2.45 0.00 0.00; Ta 0.00 -2.45 0.00; Ta 0.00 0.00 2.45; Ta 0.00 0.00 -2.45; Ta 0.00 2.45 0.00; Ta 2.45 0.00 0.00; C 0.00 2.22 2.22; C 0.00 -2.22 -2.22; C 2.22 0.00 2.22; C 2.22 -2.22 0.00; C -2.22 0.00 -2.22; C -2.22 2.22 0.00; C 2.22 2.22 0.00; C 2.22 0.00 -2.22; C 0.00 2.22 -2.22; C -2.22 -2.22 0.00; C -2.22 0.00 2.22; C 0.00 -2.22 2.22"}}, "at the Ta vacancy": {"lone vacancy's formation energy, eV": {"r²SCAN": 3.35, "r²SCAN+rVV10": 3.57, "PBEsol": 4.13, "RPBE": 3.33}, "solution energy, with the making of the vacancy, eV": {"from F₂ gas": {"static": {"r²SCAN": 3.09, "r²SCAN+rVV10": 3.2, "PBEsol": 3.49, "RPBE": 3.36}, "with zero-point energies": {"r²SCAN": 3.1, "r²SCAN+rVV10": 3.21, "PBEsol": 3.5, "RPBE": 3.37}}, "from HF, leaving H₂": {"static": {"r²SCAN": 5.92, "r²SCAN+rVV10": 6.02, "PBEsol": 6.29, "RPBE": 6.06}, "with zero-point energies": {"r²SCAN": 5.84, "r²SCAN+rVV10": 5.94, "PBEsol": 6.22, "RPBE": 5.99}}}, "binding energy, eV": {"static": {"r²SCAN": 2.82, "r²SCAN+rVV10": 2.93, "PBEsol": 3.52, "RPBE": 3.03}, "with zero-point energies": {"r²SCAN": 2.84, "r²SCAN+rVV10": 2.95, "PBEsol": 3.53, "RPBE": 3.05}}, "agreement": "r²SCAN, r²SCAN+rVV10, PBEsol and RPBE put the static binding energy from 2.82 to 3.52 eV, a spread of 25% of r²SCAN's value.", "log₁₀ of the vacancies per host atom that would trap half of the guests": {"100 °C": {"r²SCAN": -38.9, "r²SCAN+rVV10": -40.4, "PBEsol": -48.3, "RPBE": -41.7}, "400 °C": {"r²SCAN": -21.9, "r²SCAN+rVV10": -22.7, "PBEsol": -27.1, "RPBE": -23.4}, "800 °C": {"r²SCAN": -14.0, "r²SCAN+rVV10": -14.5, "PBEsol": -17.2, "RPBE": -15.0}}, "in r²SCAN": {"form": "The guest is on a site of C, 0.08 Å from its centre. Site with no atom of its own within 0.7 Å: Ta (2.3 Å from the guest). An atom of C (3.0 Å from the guest) lies off the sites, or shares one.", "guest's nearest atoms' distances, Å": {"Ta": [2.38, 2.43, 2.43, 2.44, 2.44], "C": [2.95, 2.95, 2.97, 3.07, 3.07, 3.08, 3.08]}, "guest's Bader charge, e": -0.86, "guest's Bader volume, Å³": 10.4, "quanta of the guest's vibrations, meV": [26, 26, 31], "relaxation volume, Å³": 0.4, "strain energy of the fixed cell, eV": 0.0, "atoms around the guest (x y z from it, Å)": "Ta 2.38 0.01 -0.01; Ta -0.15 0.01 2.42; Ta -0.15 -2.42 -0.01; Ta -0.13 2.43 -0.01; Ta -0.13 0.01 -2.43; C -2.30 1.85 -0.03; C -2.30 0.03 -1.85; C -2.85 0.57 -0.57; C 2.14 -2.21 -0.01; C 2.14 0.01 2.21; C 2.12 0.02 -2.23; C 2.12 2.23 -0.02; C -0.08 -2.21 2.21; C -0.08 2.23 2.20; C -0.08 -2.20 -2.23; C -0.08 2.23 -2.23; C -2.29 0.01 2.29; C -2.29 -2.29 -0.01"}}}, "run_times": ["a perfect crystal, relaxed in r²SCAN in VASP, 4 runs (1 to 2 atoms): 60 to 200 s each on 32 vCPUs (AMD EPYC).", "a perfect crystal, relaxed in PBEsol in VASP, 3 runs (1 to 2 atoms): 45 to 65 s each on 32 vCPUs (AMD EPYC, Intel Xeon).", "a perfect crystal, relaxed in RPBE in VASP, 3 runs (1 to 2 atoms): 35 to 79 s each on 32 vCPUs (AMD EPYC, Intel Xeon).", "a perfect crystal, relaxed in r²SCAN+rVV10 in VASP, 3 runs (1 to 2 atoms): 43 to 73 s each on 32 vCPUs (AMD EPYC).", "a reference gas, relaxed in r²SCAN in VASP, with its vibrations, 3 runs (2 atoms): 197 to 355 s each on 16 vCPUs (AMD EPYC, Intel Xeon).", "a reference gas, relaxed in PBEsol in VASP, with its vibrations, 3 runs (2 atoms): 142 to 195 s each on 16 vCPUs (AMD EPYC, Intel Xeon).", "a reference gas, relaxed in RPBE in VASP, with its vibrations, 3 runs (2 atoms): 90 to 153 s each on 16 vCPUs (AMD EPYC).", "a reference gas, relaxed in r²SCAN+rVV10 in VASP, with its vibrations, 3 runs (2 atoms): 550 to 829 s each on 16 vCPUs (AMD EPYC).", "single points in r²SCAN and r²SCAN+rVV10 in VASP, with Bader charges by critic2, and r²SCAN's levels on the fine mesh, 7 runs (127 to 129 atoms): 2,503 to 9,096 s each on 32 vCPUs (AMD EPYC, Intel Xeon).", "a PBEsol single point in VASP, on the coarse mesh, 7 runs (127 to 129 atoms): 830 to 1,287 s each on 16 vCPUs (AMD EPYC).", "a RPBE single point in VASP, on the coarse mesh, 7 runs (127 to 129 atoms): 878 to 1,470 s each on 16 vCPUs (AMD EPYC, Intel Xeon).", "a search for forms and paths with the learned potential PET-OMat-S 1.0, which only proposes structures (129 atoms): 1,915 s on 8 vCPUs (AMD EPYC).", "a search for forms and paths with the learned potential PET-MAD-S 1.6, which only proposes structures (129 atoms): 3,572 s on 8 vCPUs (AMD EPYC).", "the choice of the next runs, with any further paths from the learned potential PET-OMat-S 1.0, 7 runs: 2 to 28 s each on 4 vCPUs (AMD EPYC, Intel Xeon).", "a r²SCAN single point in VASP, to screen a proposed structure, 32 runs (127 to 129 atoms): 533 to 1,277 s each on 16 vCPUs (AMD EPYC, Intel Xeon).", "a r²SCAN relaxation in VASP, with the guest's force constants, 8 runs (128 to 129 atoms): 1,490 to 3,220 s each on 32 vCPUs (AMD EPYC, Intel Xeon).", "a r²SCAN search for a saddle in VASP, with the guest's force constants and a descent to its ends, 3 runs (129 atoms): 3,367 to 6,258 s each on 32 vCPUs (AMD EPYC).", "a r²SCAN search for a saddle in VASP, from an elastic band, with the guest's force constants and a descent to its ends (129 atoms): 8,450 s on 32 vCPUs (AMD EPYC).", "PBEsol single points in VASP, with and without spin, 4 runs (128 to 129 atoms): 1,156 to 2,334 s each on 16 vCPUs (AMD EPYC).", "a search for single sites' forms with the learned potential PET-MAD-S 1.6, which only proposes structures, 2 runs (127 atoms): 612 to 637 s each on 4 vCPUs (AMD EPYC).", "a search for single sites' forms with the learned potential PET-OMat-S 1.0, which only proposes structures, 2 runs (127 atoms): 419 to 481 s each on 4 vCPUs (AMD EPYC).", "a r²SCAN relaxation in VASP, 2 runs (127 atoms): 1,530 to 2,041 s each on 32 vCPUs (AMD EPYC, Intel Xeon).", "a search for the guest's forms at a vacancy with the learned potential PET-OMat-S 1.0, which only proposes structures, 4 runs (128 atoms): 111 to 159 s each on 8 vCPUs (AMD EPYC, Intel Xeon).", "a search for the guest's forms at a vacancy with the learned potential PET-MAD-S 1.6, which only proposes structures, 2 runs (128 atoms): 143 to 145 s each on 8 vCPUs (Intel Xeon)."]}